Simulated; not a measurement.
{"material": "amorphous Al₆₅Si₃₀Ta₅ oxide", "family": "silicate, aluminate and oxynitride glasses", "design": {"Al": 65, "Mg": 0, "Sr": 0, "La": 0, "Y": 0, "Sc": 0, "Ta": 5, "Ti": 0, "nitrogen": 0}, "nominal_atomic_percent": {"Al": 24.07, "Si": 11.11, "Ta": 1.85, "O": 62.96}, "method": "One small cell of this glass, which a learned potential quenched from the melt. r²SCAN in the DFT code relaxed the atoms without spin, in a cell whose volume the potential had set, and HSE06 was run on the result. A gap lies between a cell's highest filled and lowest empty levels at Γ, so tail and defect states count. The formation energy is from the elements' crystals and O₂ and N₂ molecules, with no correction. The quench is many orders of magnitude faster than any real melt's, and the glass has no hydrogen or pores, so a deposited film may be denser or lighter. This composition may crystallise or unmix when it is really melted.", "check_against_measurements": "None of these values has been checked against measurements.", "atoms_in_the_cell": {"Al": 20, "O": 53, "Si": 9, "Ta": 2}, "shows_crystalline_order": false, "formation_energy_ev_per_atom": -3.02, "r2scan_gap_ev": 4.221, "hse06_gap_ev": 5.458, "relaxation": {"converged": true, "steps": 5, "energy_change_ev": -0.087, "largest_force_left_ev_per_angstrom": 0.055}, "structure_from_the_learned_potential": {"cubic_cell_side_angstrom": 10.236, "positions_angstrom": {"Al": [[9.82, 0.376, 6.602], [4.209, 1.18, 4.735], [0.202, 0.689, 1.132], [0.758, 6.066, 4.892], [5.951, 10.117, 9.23], [5.721, 9.367, 3.643], [8.977, 2.778, 2.669], [3.402, 6.853, 8.641], [8.964, 9.953, 9.065], [9.996, 5.548, 2.043], [9.051, 7.353, 7.039], [5.548, 2.173, 2.237], [8.065, 5.784, 4.759], [0.67, 8.223, 2.68], [0.291, 2.552, 8.735], [1.607, 8.249, 7.237], [0.961, 8.164, 0.153], [2.592, 5.432, 2.592], [7.92, 10.106, 1.776], [2.198, 1.223, 6.597]], "O": [[7.524, 8.917, 3.308], [3.796, 0.297, 6.307], [5.004, 8.44, 2.025], [6.371, 1.511, 8.809], [7.89, 2.523, 3.983], [4.568, 3.121, 7.834], [9.573, 5.753, 3.807], [5.127, 8.475, 5.135], [0.458, 1.863, 5.895], [5.239, 2.543, 4.016], [4.009, 6.033, 1.924], [7.558, 9.728, 10.145], [8.513, 6.352, 8.321], [2.968, 3.729, 2.933], [3.98, 10.22, 3.448], [2.648, 2.074, 5.023], [6.65, 2.573, 6.347], [1.24, 4.735, 1.552], [4.429, 9.979, 10.136], [8.724, 10.192, 5.33], [9.499, 1.196, 8.192], [3.411, 7.987, 7.144], [7.035, 4.084, 8.363], [5.668, 9.226, 7.742], [4.013, 1.778, 1.501], [4.557, 7.16, 9.879], [1.272, 4.407, 5.186], [1.863, 0.875, 1.798], [6.532, 6.275, 1.249], [2.033, 2.531, 7.934], [9.697, 3.99, 8.395], [8.591, 4.439, 1.842], [6.201, 3.616, 1.62], [3.051, 5.225, 8.14], [9.743, 9.575, 2.121], [1.284, 9.936, 6.866], [8.136, 7.493, 5.456], [6.851, 5.322, 3.654], [10.167, 8.328, 4.243], [0.046, 7.126, 1.3], [8.821, 1.473, 1.522], [9.206, 8.982, 7.634], [2.101, 8.642, 1.49], [0.689, 2.267, 0.206], [1.762, 7.638, 8.941], [0.429, 2.698, 3.289], [1.727, 6.685, 3.511], [8.439, 4.963, 6.221], [0.219, 9.714, 9.982], [6.058, 0.525, 4.883], [3.073, 3.511, 10.093], [0.559, 7.028, 6.439], [6.307, 0.57, 2.207]], "Si": [[6.643, 2.047, 4.843], [4.626, 9.04, 6.543], [6.948, 4.937, 2.093], [8.648, 8.822, 4.519], [8.423, 4.795, 7.856], [3.204, 3.67, 8.486], [6.169, 2.793, 7.892], [5.036, 6.987, 1.182], [1.163, 2.865, 4.765]], "Ta": [[3.585, 10.002, 1.558], [2.266, 2.84, 1.436]]}}, "structure_relaxed_by_dft": {"cubic_cell_side_angstrom": 10.236, "positions_angstrom": {"Al": [[9.807, 0.384, 6.611], [4.198, 1.178, 4.725], [0.205, 0.699, 1.128], [0.756, 6.073, 4.895], [5.955, 10.108, 9.232], [5.714, 9.338, 3.665], [8.954, 2.775, 2.656], [3.39, 6.846, 8.648], [8.961, 9.947, 9.066], [9.993, 5.541, 2.043], [9.038, 7.351, 7.039], [5.543, 2.191, 2.252], [8.056, 5.791, 4.752], [0.678, 8.219, 2.693], [0.287, 2.568, 8.725], [1.593, 8.247, 7.248], [0.957, 8.17, 0.161], [2.592, 5.422, 2.626], [7.92, 10.11, 1.785], [2.188, 1.22, 6.586]], "O": [[7.526, 8.933, 3.311], [3.802, 0.303, 6.31], [5.01, 8.43, 2.02], [6.377, 1.499, 8.802], [7.874, 2.492, 3.965], [4.6, 3.138, 7.84], [9.576, 5.77, 3.809], [5.117, 8.435, 5.143], [0.451, 1.885, 5.928], [5.243, 2.523, 4.032], [3.99, 6.022, 1.911], [7.558, 9.718, 10.145], [8.512, 6.356, 8.334], [2.992, 3.719, 2.907], [3.993, 10.185, 3.465], [2.62, 2.048, 5.003], [6.665, 2.551, 6.346], [1.242, 4.732, 1.582], [4.415, 9.988, 10.139], [8.726, 10.212, 5.325], [9.478, 1.206, 8.199], [3.401, 7.995, 7.154], [7.082, 4.063, 8.364], [5.673, 9.209, 7.749], [4.007, 1.77, 1.514], [4.544, 7.168, 9.876], [1.276, 4.408, 5.179], [1.875, 0.891, 1.784], [6.517, 6.272, 1.231], [2.055, 2.525, 7.935], [9.752, 4.029, 8.355], [8.585, 4.442, 1.843], [6.2, 3.621, 1.614], [3.041, 5.224, 8.132], [9.757, 9.578, 2.106], [1.276, 9.939, 6.872], [8.131, 7.508, 5.459], [6.841, 5.342, 3.643], [10.166, 8.354, 4.244], [0.06, 7.128, 1.318], [8.816, 1.469, 1.509], [9.205, 8.99, 7.624], [2.106, 8.659, 1.489], [0.68, 2.28, 0.196], [1.743, 7.621, 8.946], [0.396, 2.694, 3.303], [1.744, 6.698, 3.534], [8.445, 4.979, 6.214], [0.225, 9.723, 9.965], [6.056, 0.493, 4.903], [3.102, 3.528, 10.088], [0.55, 7.035, 6.438], [6.283, 0.572, 2.189]], "Si": [[6.643, 2.013, 4.845], [4.629, 9.033, 6.546], [6.938, 4.945, 2.085], [8.646, 8.833, 4.526], [8.445, 4.808, 7.845], [3.221, 3.668, 8.473], [6.2, 2.788, 7.889], [5.02, 6.973, 1.176], [1.14, 2.867, 4.768]], "Ta": [[3.616, 10.002, 1.569], [2.279, 2.848, 1.407]]}}, "run_times": ["a learned potential's quench at 7 K/ps in LAMMPS, 4 melts to a run, 4 runs (400 to 402 atoms): 3,079 to 4,834 s each on 4 vCPUs (AMD EPYC).", "a learned potential's quench of 6 small cells in LAMMPS (78 atoms): 288 s on 4 vCPUs (AMD EPYC).", "r²SCAN relaxation, 6 runs (78 to 84 atoms): 19 to 53 s each on 16 vCPUs (AMD EPYC, Intel Xeon).", "r²SCAN single point, 6 runs (78 to 84 atoms): 7 to 9 s each on 16 vCPUs (AMD EPYC).", "HSE06 single point, 6 runs (78 to 84 atoms): 14 to 40 s each on 16 vCPUs (AMD EPYC, Intel Xeon)."]}